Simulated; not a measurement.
{"series": "Ordered monolayers: R = pentafluorophenyl; bare W(110); 3.54 molecules per nm²", "what_changes": "the head", "about": "These values are gathered from the members' own records, and the series may have further members that aren't given here. A pair of members is compared in the methods that have both. The methods disagree on it if two put it in opposite orders, each by more than any stated margin, and it's otherwise too close to tell if one is within that margin. Signs are counted likewise. A percentage is null where the mean size is within the margin. Agreement between methods doesn't show that they're right.", "quantities": [{"quantity": "the energy of the equation, per molecule, in eV", "methods_and_checks": ["Plane-wave PAW DFT in VASP 6.6.1, at 0 K with no vibrations. rev-vdW-DF2 relaxed the structures, and r²SCAN+rVV10, optB88-vdW and BEEF-vdW are single points on those. These calculations missed our marks against measured monolayers, as their changes of work function are off by 69 to 87%, mostly too negative, and their energies are unchecked. A second, harder search of 55 random layers found a packing over 0.1 eV lower for 3 of them, by up to 0.3 eV (16%). It moved their changes of work function, which depend strongly on the packing, by about 0.14 eV (12%) on average, and by up to 1.6 eV."], "members": [{"member": "R–COOH → RCOO* + ½ H₂", "note": "This layer is overcrowded: in rev-vdW-DF2 that of 2.83 per nm², at -3.31 eV a molecule, is lower even per area. A carboxylate has bent over, and binds through its carbon too, with two single C–O bonds. Its dipole is unlike the upright form's.", "rev-vdW-DF2": -2.64, "r²SCAN+rVV10": -2.86, "optB88-vdW": -2.87, "BEEF-vdW": -2.21}, {"member": "R–PO(OH)₂ → RPO₃H* + ½ H₂", "rev-vdW-DF2": -2.99, "r²SCAN+rVV10": -3.22, "optB88-vdW": -3.24, "BEEF-vdW": -2.58}, {"member": "R–SH → RS* + ½ H₂", "note": "Another packing fell 1.58 eV a molecule lower in rev-vdW-DF2, as its C–F bond parted, so this layer may not last.", "rev-vdW-DF2": -2.62, "r²SCAN+rVV10": -2.88, "optB88-vdW": -2.71, "BEEF-vdW": -2.38}], "agreement": {"margin": 0.1, "all methods": {"on_each_member's_sign": {"agree": 3, "disagree": 0}, "on_each_pair's_order": {"agree": 2, "disagree": 1}}, "r²SCAN+rVV10 against rev-vdW-DF2": {"on_each_member's_sign": {"agree": 3, "disagree": 0}, "on_each_pair's_order": {"agree": 2, "disagree": 0, "too_close_to_tell": 1}, "mean_difference": -0.237, "mean_absolute_difference_as_percent_of_the_mean_size": 8.6, "mean_absolute_difference_in_changes_between_members_as_percent_of_their_mean_size": 10.8}, "optB88-vdW against rev-vdW-DF2": {"on_each_member's_sign": {"agree": 3, "disagree": 0}, "on_each_pair's_order": {"agree": 2, "disagree": 0, "too_close_to_tell": 1}, "mean_difference": -0.19, "mean_absolute_difference_as_percent_of_the_mean_size": 6.9, "mean_absolute_difference_in_changes_between_members_as_percent_of_their_mean_size": 43.2}, "BEEF-vdW against rev-vdW-DF2": {"on_each_member's_sign": {"agree": 3, "disagree": 0}, "on_each_pair's_order": {"agree": 2, "disagree": 0, "too_close_to_tell": 1}, "mean_difference": 0.36, "mean_absolute_difference_as_percent_of_the_mean_size": 13.1, "mean_absolute_difference_in_changes_between_members_as_percent_of_their_mean_size": 51.4}}}, {"quantity": "the change of work function, in eV", "methods_and_checks": ["Plane-wave PAW DFT in VASP 6.6.1, at 0 K with no vibrations. rev-vdW-DF2 relaxed the structures, and r²SCAN+rVV10, optB88-vdW and BEEF-vdW are single points on those. These calculations missed our marks against measured monolayers, as their changes of work function are off by 69 to 87%, mostly too negative, and their energies are unchecked. A second, harder search of 55 random layers found a packing over 0.1 eV lower for 3 of them, by up to 0.3 eV (16%). It moved their changes of work function, which depend strongly on the packing, by about 0.14 eV (12%) on average, and by up to 1.6 eV."], "members": [{"member": "R–COOH → RCOO* + ½ H₂", "note": "This layer is overcrowded: in rev-vdW-DF2 that of 2.83 per nm², at -3.31 eV a molecule, is lower even per area. A carboxylate has bent over, and binds through its carbon too, with two single C–O bonds. Its dipole is unlike the upright form's.", "rev-vdW-DF2": -0.07, "r²SCAN+rVV10": -0.23, "optB88-vdW": 0.0, "BEEF-vdW": 0.07}, {"member": "R–PO(OH)₂ → RPO₃H* + ½ H₂", "rev-vdW-DF2": -1.17, "r²SCAN+rVV10": -1.4, "optB88-vdW": -1.11, "BEEF-vdW": -1.03}, {"member": "R–SH → RS* + ½ H₂", "note": "Another packing fell 1.58 eV a molecule lower in rev-vdW-DF2, as its C–F bond parted, so this layer may not last.", "rev-vdW-DF2": -0.01, "r²SCAN+rVV10": -0.13, "optB88-vdW": 0.05, "BEEF-vdW": 0.14}], "agreement": {"margin": 0.3, "all methods": {"on_each_member's_sign": {"agree": 1, "disagree": 0, "too_close_to_tell": 2}, "on_each_pair's_order": {"agree": 2, "disagree": 0, "too_close_to_tell": 1}}, "r²SCAN+rVV10 against rev-vdW-DF2": {"on_each_member's_sign": {"agree": 1, "disagree": 0, "too_close_to_tell": 2}, "on_each_pair's_order": {"agree": 2, "disagree": 0, "too_close_to_tell": 1}, "mean_difference": -0.17, "mean_absolute_difference_as_percent_of_the_mean_size": 40.8, "mean_absolute_difference_in_changes_between_members_as_percent_of_their_mean_size": 9.5}, "optB88-vdW against rev-vdW-DF2": {"on_each_member's_sign": {"agree": 1, "disagree": 0, "too_close_to_tell": 2}, "on_each_pair's_order": {"agree": 2, "disagree": 0, "too_close_to_tell": 1}, "mean_difference": 0.0633, "mean_absolute_difference_as_percent_of_the_mean_size": 15.2, "mean_absolute_difference_in_changes_between_members_as_percent_of_their_mean_size": 0.9}, "BEEF-vdW against rev-vdW-DF2": {"on_each_member's_sign": {"agree": 1, "disagree": 0, "too_close_to_tell": 2}, "on_each_pair's_order": {"agree": 2, "disagree": 0, "too_close_to_tell": 1}, "mean_difference": 0.143, "mean_absolute_difference_as_percent_of_the_mean_size": 34.4, "mean_absolute_difference_in_changes_between_members_as_percent_of_their_mean_size": 0.9}}}]}